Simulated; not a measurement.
{"title": "Ir dissolved in NbO-type WN", "series": ["Guests in NbO-type WN, between the sites", "Guests in NbO-type WN, on the N site", "Guests in NbO-type WN, on the W site", "Ir in conducting nitrides, between the sites", "Ir in conducting nitrides, on a metal's site", "Ir in conducting nitrides, on a non-metal's site"], "method": "Plane-wave PAW DFT in our DFT code, in a neutral periodic cell of the ideal crystal, of fixed size, at 0 K, with no zero-point energy or spin–orbit coupling. The learned potentials PET-MAD-S 1.6 and PET-OMat-S 1.0 proposed starting structures, and give none of the values. r²SCAN relaxed them with quicker settings: a 2×2×2 k-mesh, a smearing of 0.2 eV, coarser grids, larger cores for a host's late metals, and plane waves that fade out around 390 eV. r²SCAN's energies are single points at those structures, on a 6×6×6 mesh (interpolated from a coarser one) with that cutoff at 570 eV and a search for lower electronic and magnetic states, and are extrapolated from a smearing of 0.1 eV to none. PBEsol, RPBE and optB86b-vdW gave single points on the coarse mesh, with spin only where r²SCAN has moments and with those structures stretched to each one's own lattice, and take r²SCAN's correction for the mesh.", "definitions": "A solution energy is that of putting one guest atom in the crystal, and is positive where that costs energy. The guest comes from face-centred cubic Ir. A removed host atom goes to a reservoir at either of two limits. Each is where the host meets that pure element (body-centred cubic W; N₂ gas) or, if that comes first, where the other element's vacancies cost nothing. Each method has its own limits, which are named as in r²SCAN. These are outer bounds, which ignore antisites, the host's other compounds and any that the guest would form. A relaxation volume is by how much the defect would swell a free crystal, from the cell's pressure. The strain energy is roughly what that swelling would take off the solution energy, and hasn't been taken off. A route's highest saddle includes the making of any vacancy, and so is its activation energy in equilibrium, along its easiest direction. Routes and sites that aren't listed aren't compared, and may be lower.", "known_errors": "These solution energies haven't been checked against measurements. Interstitials' barriers in compounds haven't been checked against measurements. In tests, a final mesh 1.6 times as dense moved 9 solution energies by 0.03 eV on average (0.9% of their size, and 0.06 eV at most). Cells of twice the size moved 15 solution energies by 0.05 eV on average (1.4% of their size, and 0.19 eV at most). VASP in our DFT code's place moved 9 solution energies by 0.01 eV on average (0.3% of their size, and 0.03 eV at most).", "host": {"name": "NbO-type WN", "structure": "NbO type, which is rock salt with ordered vacancies on a quarter of both sites", "space_group": "Pm-3m (221)", "r²SCAN lattice constants, Å": [4.101, 4.101, 4.101], "r²SCAN bulk modulus, GPa": 371, "supercell": "96 sites, at least 11.6 Å from their images", "formation energy, eV per atom": {"r²SCAN": -0.48, "PBEsol": -0.55, "RPBE": -0.24, "optB86b-vdW": -0.54}, "r²SCAN mean Bader charges, e": {"W": 1.51, "N": -1.51}, "r²SCAN chemical potentials, in eV from the pure elements'": {"W-rich": {"W": 0.0, "N": -0.96}, "N-rich": {"W": -0.96, "N": 0.0}}}, "sites": {"on the W site": {"solution energy, eV": {"against pure W": {"r²SCAN": 2.11, "PBEsol": 2.22, "RPBE": 2.13, "optB86b-vdW": 2.21}, "W-rich": {"r²SCAN": 2.11, "PBEsol": 2.22, "RPBE": 2.13, "optB86b-vdW": 2.21}, "N-rich": {"r²SCAN": 1.15, "PBEsol": 1.12, "RPBE": 1.65, "optB86b-vdW": 1.12}}, "agreement": "r²SCAN, PBEsol, RPBE and optB86b-vdW put its value against pure W from 2.11 to 2.22 eV, a spread of 5% of r²SCAN's value.", "in r²SCAN": {"guest's nearest atoms' distances, Å": {"N": [2.03, 2.06, 2.06, 2.09]}, "guest's Bader charge, e": 0.51, "guest's Bader volume, Å³": 14.6, "guest's moment, μB": 0.0, "relaxation volume, Å³": -0.8, "those distances in the perfect crystal, Å": {"N": [2.05, 2.05, 2.05, 2.05]}, "guest's distance from the site, Å": 0.03, "largest move of a host atom, Å": 0.06, "strain energy of the fixed cell, eV": 0.0, "atoms around the guest (x y z from it, Å)": "N 2.03 0.00 0.00; N -0.03 0.00 -2.06; N -0.03 0.00 2.06; N -2.09 0.00 0.00; W -2.10 -2.00 0.00; W -2.10 2.00 0.00; W -0.03 -2.05 2.08; W -0.03 -2.05 -2.08; W -0.03 2.05 2.08; W -0.03 2.05 -2.08; W 2.04 2.09 0.00; W 2.04 -2.09 0.00"}}, "on the N site": {"solution energy, eV": {"against pure N": {"r²SCAN": 4.27, "PBEsol": 4.34, "RPBE": 3.66, "optB86b-vdW": 4.28}, "W-rich": {"r²SCAN": 3.32, "PBEsol": 3.25, "RPBE": 3.18, "optB86b-vdW": 3.2}, "N-rich": {"r²SCAN": 4.27, "PBEsol": 4.34, "RPBE": 3.66, "optB86b-vdW": 4.28}}, "agreement": "r²SCAN, PBEsol, RPBE and optB86b-vdW put its value against pure N from 3.66 to 4.34 eV, a spread of 16% of r²SCAN's value.", "in r²SCAN": {"guest's nearest atoms' distances, Å": {"N": [2.36, 2.36, 2.37, 2.37, 3.06], "W": [2.5, 2.51, 2.51, 2.51, 3.04, 3.04, 3.04, 3.05]}, "guest's Bader charge, e": -0.62, "guest's Bader volume, Å³": 17.0, "guest's moment, μB": 0.0, "relaxation volume, Å³": 9.9, "those distances in the perfect crystal, Å": {"W": [2.05, 2.05, 2.05, 2.05]}, "guest's distance from the site, Å": 1.06, "largest move of a host atom, Å": 0.21, "strain energy of the fixed cell, eV": 0.1, "atoms around the guest (x y z from it, Å)": "N 0.00 -2.12 -1.03; N -2.13 0.00 -1.03; N 2.13 0.00 -1.03; N 0.00 2.13 -1.03; W 0.00 -2.20 1.19; W -2.20 0.00 1.19; W 2.21 0.00 1.19; W 0.00 2.21 1.19; W -2.03 -2.03 -0.99; W 2.04 -2.03 -0.99; W -2.03 2.04 -0.99; W 2.04 2.04 -0.99; N 0.00 0.00 -3.06"}}, "added, as an interstitial": {"solution energy, eV": {"r²SCAN": 3.02, "PBEsol": 2.57, "RPBE": 3.04, "optB86b-vdW": 2.71}, "agreement": "r²SCAN, PBEsol, RPBE and optB86b-vdW put it from 2.57 to 3.04 eV, a spread of 16% of r²SCAN's value.", "in r²SCAN": {"form": "The guest is on a site of W, 0.06 Å from its centre. An atom of W (3.2 Å from the guest) lies off the sites, 2.12 Å from an atom of N.", "guest's nearest atoms' distances, Å": {"N": [2.02, 2.05, 2.08, 2.11]}, "guest's Bader charge, e": 0.46, "guest's Bader volume, Å³": 14.6, "guest's moment, μB": 0.0, "relaxation volume, Å³": 7.6, "atoms around the guest (x y z from it, Å)": "N 0.00 0.03 2.02; N 0.00 -2.04 -0.05; N 0.00 2.08 -0.11; N 0.00 0.12 -2.11; W 2.01 -2.04 -0.04; W -2.01 -2.04 -0.04; W 2.04 0.03 2.02; W -2.04 0.03 2.02; W 2.11 2.11 -0.01; W -2.11 2.11 -0.01; W 2.10 -0.03 -2.14; W -2.10 -0.03 -2.14; W 0.00 2.29 -2.23; N 2.04 -2.02 1.99; N -2.04 -2.02 1.99", "strain energy of the fixed cell, eV": 0.06}}}, "compared": {"W-rich": {"lowest of these sites": {"r²SCAN": "W site", "PBEsol": "W site", "RPBE": "W site", "optB86b-vdW": "W site"}, "each route's highest saddle over the guest on its lowest site, eV": {"as an interstitial": {"r²SCAN": 5.89, "PBEsol": 5.76, "RPBE": 5.82, "optB86b-vdW": 5.61}}}, "N-rich": {"lowest of these sites": {"r²SCAN": "W site", "PBEsol": "W site", "RPBE": "W site", "optB86b-vdW": "W site"}, "each route's highest saddle over the guest on its lowest site, eV": {"as an interstitial": {"r²SCAN": 6.84, "PBEsol": 6.85, "RPBE": 6.3, "optB86b-vdW": 6.69}}}}, "run_times": ["r²SCAN relaxation of the perfect supercell, in our DFT code (96 atoms): 46 s on 16 vCPUs (AMD EPYC).", "r²SCAN single points at the full cutoff, on the fine mesh with a search for lower electronic states, and on the coarse mesh, in our DFT code (96 atoms): 2,065 s on 16 vCPUs (Intel Xeon).", "single points in PBEsol, RPBE, optB86b-vdW, in our DFT code (96 atoms): 148 s on 8 vCPUs (AMD EPYC).", "relaxations of a reference crystal or molecule in each functional, in our DFT code, 8 runs (1 to 6 atoms): 7 to 32 s each on 8 vCPUs (AMD EPYC).", "a search for single sites' forms with the learned potential PET-OMat-S 1.0, which only proposes structures, 2 runs (96 atoms): 45 to 62 s each on 4 vCPUs (AMD EPYC).", "r²SCAN relaxations of one site, in our DFT code, 2 runs (96 atoms): 155 to 201 s each on 8 vCPUs (Intel Xeon 6975P-C).", "r²SCAN single points at the full cutoff, on the fine mesh with a search for lower electronic states, and on the coarse mesh, in our DFT code, 7 runs (96 to 97 atoms): 38 to 54 s each on one H100.", "single points in PBEsol, RPBE, optB86b-vdW, in our DFT code, 3 runs (96 to 97 atoms): 11 to 59 s each on one H100.", "a search for forms and paths with the learned potential PET-OMat-S 1.0, which only proposes structures, 2 runs (97 atoms): 2,200 to 2,957 s each on 8 vCPUs (AMD EPYC).", "a stretch of the search for the lowest path, which is many r²SCAN relaxations and elastic bands, in our DFT code, 2 runs (97 atoms): 691 to 749 s each on one H100.", "a search for forms and paths with the learned potential PET-MAD-S 1.6, which only proposes structures (97 atoms): 5,699 s on 8 vCPUs (Intel Xeon)."]}